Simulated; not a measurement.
{"film": "amorphous In–Ga–Zn oxide (In:Ga:Zn = 3:1:1)", "defect": "an added H₂ molecule", "series": "H₂ molecules in amorphous In–Ga–Zn oxide (In:Ga:Zn = 3:1:1), from site to site", "method": "Plane-wave PAW DFT in our DFT code, at the one k-point (¼, ¼, ¼) and at the film's own fixed lattice. r²SCAN found the structures, with the middle of a smooth cutoff at 330 eV in the searches and then at 540 eV. HSE06, DD-PBE0 and HISS are single points at those structures, at 510 eV. DD-PBE0 has 1/ε∞ = 0.26 of exact exchange, by the film's calculated ε∞, and HISS is a double range-separated hybrid. An even number of electrons was relaxed without spin, and then tested for a lower magnetic state in r²SCAN, but in the hybrids only at saddles with a narrow gap. \"HSE06, relaxed\" is no single point, but has each structure converged again in HSE06. At each charge DFT relaxed starting structures about the site, and for a full shell that stayed there a learned potential proposed more. The lowest form at the site was taken, which needn't be the lowest in the cell. Where hops were searched, it then settled, step by step, into any lower minimum that it reaches with its electrons kept, either over less than 0.2 eV or, if that minimum is no hop away, by a way no higher than its lowest hop. Values are for the settled form unless they say otherwise. Only intact H₂ was searched, and a split pair may lie lower. Its turning is treated as a harmonic vibration, which is crude in a wide void. A hop moves an O or H by over 1.5 Å to another site, or changes what an H is bonded to. It keeps any trapped electrons at every minimum and saddle on its way, and in r²SCAN has a barrier back of at least 0.15 eV. Its barrier is r²SCAN's highest saddle over the start, with no zero-point energy or correction for images. Where it has several, those within 0.1 eV of that one were tested too, and some lower ones, as where its prefactor is large. Its rate adds the waiting time over any of them that lengthens the wait by a quarter or more in some method. An untested one may still be the slowest. A rate is along that one way, and counts no time in any minimum but the start. A hop's end may fall further. A single hop may be undone, so these aren't the activation energies of diffusion. Climbing-image nudged elastic bands (NEBs) ran towards the likeliest neighbouring minima. A saddle was sought at each hump, and any that converged was relaxed down both sides, until saddles, or NEBs with no hump, joined the two ends, or a few rounds had run. The lowest hops found are given, with each sort of end in turn. Rates are from harmonic transition-state theory with quantum modes and no thermal expansion, times Skodje and Truhlar's tunnelling factor for a parabolic barrier. A prefactor is one saddle's rate divided by exp(−barrier/kT), so it includes the zero-point energy, which the barrier leaves out. Every method's rate has r²SCAN's prefactor, in which any other mode within 15 cm⁻¹ of zero counts as 15. The modes are the whole cell's, at the lower cutoff. Structures and charges are r²SCAN's. In, Ga and Zn count as bonded to O within 2.65, 2.35 and 2.5 Å, and to H within 2.45, 2.2 and 2.25. A bond to O is broken or made if it passes that by 0.15 Å on both sides. Coordinates are in Å from the O, the vacant site, the H or the middle of two H.", "film's_making": "The film is modelled by 8 cubic, periodic and stoichiometric cells of 168 atoms, with no surface and no hydrogen of their own. A learned potential cooled each from a melt, at 10 K/ps from 1,900 to 700 K, at no pressure. r²SCAN relaxed the cells to zero pressure, though a cube keeps a shear stress of about 1 GPa, and aged them: it put a vacancy (neutral, and +2) or a proton at each O, or a hydride beside each metal atom, relaxed, undid that and relaxed again, and kept any form that was over 0.04 eV lower with no O–O or metal–metal bond. A wider search can still find lower ones. A sputtered or ALD film isn't made so, and its structure may differ.", "known_errors": "At 34 sites r²SCAN's search was repeated with twice the effort and another seed. Of their 50 lowest barriers, 37 stayed within 0.05 eV. The rest moved by a median of 24%, and three several-fold, mostly as the defect began in another form. At the full cutoff and with opposite finite differences, 12 hops' r²SCAN prefactors moved by 0.08 of a decade (root mean square; 20%), but the harmonic approximation itself wasn't tested. Converged again in cells eight times as large, in r²SCAN at the lower cutoff, 61 barriers moved by 0.10 eV (root mean square; 12% of their mean), and most where the defect rearranges the film widely. Nine more had saddles whose filled level lay over r²SCAN's conduction edge or within 0.3 eV of it, and at least four of those ionised. Even with their electrons kept at the defect, the nine fell by 25% on average (17% in HSE06 at those structures), and two by over 75%. At the same structures, 31 r²SCAN barriers differed in VASP by 0.05 eV (root mean square; 6%). Against the RPA at the same structures, 36 barriers of defects with H were on average 12% lower in r²SCAN, and 7 to 8% in HSE06 and DD-PBE0, while HISS's scattered by 12%. For 24 of bare vacancies, the root mean square difference was 5% in HSE06 and DD-PBE0, 10% in r²SCAN and 14% in HISS.", "lab_check": "We found no measured barrier or rate that is known to be this defect's, so these values are unchecked. Models of films' anneals and transistors' drift that were built on like calculations have missed their tests against measurements.", "cell": {"atoms": "In42 Ga14 Zn14 O98", "side_Å": 13.04, "film's_density_g/cm³": 6.27}, "site": "cell 6, site 88, an O that was chosen beside its cell's widest void", "charges": [{"charge": "0", "start": {"hydrogen_is": "H₂", "hydrogen": [{"nearest_O_Å": 2.344, "other_H_Å": 0.747, "Bader_charge_e": -0.04}, {"nearest_O_Å": 2.399, "other_H_Å": 0.747, "Bader_charge_e": 0.02}]}, "search": "66 relaxations at neighbouring places, 52 NEBs and 60 saddles", "ionising": "It can give electrons to the conduction band, as it becomes two hydroxyls. In r²SCAN the lowest such way found has its top 1.81 eV over the start. That is only an upper bound, and has no rate, since the band lies well over its true edge at this k-point.", "hops": [{"hop": "from H₂ to one H on metal and a hydroxyl", "saddles_on_the_way": 3, "H_moves_Å": [2.03, 4.56], "film's_change": {"furthest_move": "O by 1.29 Å", "move_over_0.5_Å": "2 O, 4 In and 1 Zn", "bonds_broken": "4 In–O and 1 Zn–O", "bonds_made": "4 In–O and 1 Zn–O"}, "saddle": {"its_unstable_mode_moves_most": "H", "hydrogen": [{"nearest_O_Å": 2.227, "its_metals": "In at 1.95 Å (5 O)", "other_H_Å": 0.958, "Bader_charge_e": -0.38}, {"nearest_O_Å": 1.271, "next_O_Å": 2.7, "between_those_O_Å": 3.09, "nearest_O's_metals": "In at 2.07 Å (5 O), In at 2.21 Å (5 O), In at 2.25 Å (6 O)", "other_H_Å": 0.958, "Bader_charge_e": 0.38}], "atoms_within_3.5_Å_of_the_moving_H_xyz": "H 0.00 0.00 0.00; H -0.63 -0.07 -0.72; O 0.91 0.11 0.89; In -2.30 0.57 0.06; In 0.02 -1.02 2.37; In 2.32 0.98 -0.63; O -1.94 -0.76 1.72; O 0.68 1.83 -2.02; In 0.55 2.02 1.95; O -1.40 2.19 1.26; O -0.01 -2.93 1.13; O 1.87 2.57 0.58; O -0.55 -2.56 -2.01; O 2.66 -0.56 -2.04", "imaginary_wavenumber_cm⁻¹": 714}, "end": {"hydrogen_is": "one H on metal and a hydroxyl", "hydrogen": [{"nearest_O_Å": 2.581, "its_metals": "In at 1.77 Å (4 O)", "other_H_Å": 2.459, "Bader_charge_e": -0.41}, {"nearest_O_Å": 0.978, "next_O_Å": 1.93, "between_those_O_Å": 2.78, "nearest_O's_metals": "In at 2.11 Å (5 O), In at 2.24 Å (6 O)", "other_H_Å": 2.459, "Bader_charge_e": 0.6}]}, "end_over_the_start_eV": {"r²SCAN": 0.03, "HSE06": -0.03, "DD-PBE0": -0.03, "HISS": 0.06, "HSE06, relaxed": -0.03}, "barrier_eV": {"r²SCAN": 0.43, "HSE06": 0.46, "DD-PBE0": 0.46, "HISS": 0.57, "HSE06, relaxed": 0.47}, "barrier's_range_across_methods": {"eV": 0.15, "percent_of_their_mean": 31}, "zero-point_change_eV": -0.06, "other_saddles_that_slow_it": [{"over_r²SCAN's_highest_eV": {"r²SCAN": -0.01, "HSE06": -0.05, "DD-PBE0": -0.05, "HISS": -0.04}, "imaginary_wavenumber_cm⁻¹": 99, "zero-point_change_eV": 0.01, "prefactor_THz": {"100 °C": 7.2, "250 °C": 7.4, "400 °C": 7.0}}], "rates": {"100 °C": {"prefactor_THz": 43.0, "log10_of_the_rate_per_second": {"r²SCAN": 7.1, "HSE06": 7.1, "DD-PBE0": 7.0, "HISS": 5.4, "HSE06, relaxed": 6.9}, "range_in_decades": 1.7, "H's_rate_over_D's": 1.2}, "250 °C": {"prefactor_THz": 21.0, "log10_of_the_rate_per_second": {"r²SCAN": 8.7, "HSE06": 8.6, "DD-PBE0": 8.6, "HISS": 7.4, "HSE06, relaxed": 8.5}, "range_in_decades": 1.3, "H's_rate_over_D's": 1.4}, "400 °C": {"prefactor_THz": 14.0, "log10_of_the_rate_per_second": {"r²SCAN": 9.5, "HSE06": 9.5, "DD-PBE0": 9.4, "HISS": 8.5, "HSE06, relaxed": 9.3}, "range_in_decades": 1.0, "H's_rate_over_D's": 1.5}}, "notes": ["Its rates, and H's over D's (in r²SCAN), count the other saddle given too, while the barrier and the prefactor beside them are those of r²SCAN's highest alone. A height over it is from single points at both saddles, as the search left them, with spin tested only at a narrow gap. Relaxed HSE06 takes HSE06's."]}, {"hop": "from H₂ to one H on metal and a hydroxyl", "saddles_on_the_way": 2, "H_moves_Å": [1.68, 2.14], "film's_change": {"furthest_move": "O by 1.07 Å", "move_over_0.5_Å": "3 O", "bonds_broken": "1 In–O", "bonds_made": "1 In–O and 1 Zn–O"}, "saddle": {"its_unstable_mode_moves_most": "H", "hydrogen": [{"nearest_O_Å": 1.252, "next_O_Å": 2.63, "between_those_O_Å": 2.89, "nearest_O's_metals": "Ga at 1.84 Å (4 O), Ga at 1.91 Å (4 O)", "other_H_Å": 0.971, "Bader_charge_e": 0.41}, {"nearest_O_Å": 2.222, "its_metals": "In at 2.02 Å (5 O)", "other_H_Å": 0.971, "Bader_charge_e": -0.41}], "atoms_within_3.5_Å_of_the_moving_H_xyz": "H 0.00 0.00 0.00; H -0.41 -0.70 0.53; O 0.53 0.96 -0.61; Ga -0.85 2.25 -0.84; In -2.09 -0.26 1.57; O -2.27 1.34 0.00; In 2.52 0.06 1.09; Ga 2.07 1.49 -1.46; O 1.37 -0.68 2.71; O 2.75 -1.43 -0.40; O 1.75 1.81 1.89; In 1.28 -2.58 -1.28; O 0.61 -1.44 -2.92; O -1.26 1.34 2.80", "imaginary_wavenumber_cm⁻¹": 720}, "end": {"hydrogen_is": "one H on metal and a hydroxyl", "hydrogen": [{"nearest_O_Å": 1.0, "next_O_Å": 2.65, "between_those_O_Å": 2.82, "nearest_O's_metals": "Ga at 1.86 Å (4 O), Ga at 1.93 Å (4 O)", "other_H_Å": 1.411, "Bader_charge_e": 0.58}, {"nearest_O_Å": 2.407, "its_metals": "In at 1.86 Å (5 O)", "other_H_Å": 1.411, "Bader_charge_e": -0.47}]}, "end_over_the_start_eV": {"r²SCAN": 0.27, "HSE06": 0.2, "DD-PBE0": 0.2, "HISS": 0.28, "HSE06, relaxed": 0.16}, "barrier_eV": {"r²SCAN": 0.44, "HSE06": 0.46, "DD-PBE0": 0.47, "HISS": 0.59, "HSE06, relaxed": 0.46}, "barrier's_range_across_methods": {"eV": 0.15, "percent_of_their_mean": 30}, "zero-point_change_eV": -0.09, "rates": {"100 °C": {"prefactor_THz": 86.0, "log10_of_the_rate_per_second": {"r²SCAN": 8.0, "HSE06": 7.7, "DD-PBE0": 7.6, "HISS": 6.0, "HSE06, relaxed": 7.8}, "range_in_decades": 2.0, "H's_rate_over_D's": 3.1}, "250 °C": {"prefactor_THz": 33.0, "log10_of_the_rate_per_second": {"r²SCAN": 9.3, "HSE06": 9.1, "DD-PBE0": 9.0, "HISS": 7.8, "HSE06, relaxed": 9.1}, "range_in_decades": 1.4, "H's_rate_over_D's": 2.5}, "400 °C": {"prefactor_THz": 19.0, "log10_of_the_rate_per_second": {"r²SCAN": 10.0, "HSE06": 9.8, "DD-PBE0": 9.8, "HISS": 8.9, "HSE06, relaxed": 9.9}, "range_in_decades": 1.1, "H's_rate_over_D's": 2.2}}}, {"hop": "H₂ moves to another place", "saddles_on_the_way": 2, "H_moves_Å": [4.89, 5.75], "film's_change": {"furthest_move": "O by 0.70 Å", "move_over_0.5_Å": "2 O", "bonds_made": "1 In–O and 1 Zn–O"}, "saddle": {"its_unstable_mode_moves_most": "H", "hydrogen": [{"nearest_O_Å": 2.072, "other_H_Å": 0.741, "Bader_charge_e": 0.03}, {"nearest_O_Å": 2.147, "other_H_Å": 0.741, "Bader_charge_e": -0.06}], "atoms_within_3.5_Å_of_the_moving_H_xyz": "H 0.00 0.00 0.00; H 0.63 -0.35 -0.16; O 0.14 1.60 1.31; O -0.96 -1.67 1.33; O -1.39 -1.24 -1.82; In 1.34 2.30 -0.36; O 1.82 0.80 -1.85; In 0.31 -0.36 -2.68; In -0.40 -2.63 -0.63; In -0.85 0.39 2.60; O 1.48 -1.88 -1.40; O -2.76 0.55 1.83; In 3.21 -0.66 -0.79; O 3.00 -1.36 1.15", "imaginary_wavenumber_cm⁻¹": 157}, "end": {"hydrogen_is": "H₂", "hydrogen": [{"nearest_O_Å": 2.073, "other_H_Å": 0.749, "Bader_charge_e": -0.02}, {"nearest_O_Å": 1.992, "other_H_Å": 0.749, "Bader_charge_e": -0.01}]}, "end_over_the_start_eV": {"r²SCAN": 0.45, "HSE06": 0.46, "DD-PBE0": 0.46, "HISS": 0.49, "HSE06, relaxed": 0.47}, "barrier_eV": {"r²SCAN": 0.63, "HSE06": 0.64, "DD-PBE0": 0.64, "HISS": 0.7, "HSE06, relaxed": 0.66}, "barrier's_range_across_methods": {"eV": 0.07, "percent_of_their_mean": 11}, "zero-point_change_eV": -0.01, "rates": {"100 °C": {"prefactor_THz": 5.0, "log10_of_the_rate_per_second": {"r²SCAN": 4.2, "HSE06": 4.0, "DD-PBE0": 4.0, "HISS": 3.2, "HSE06, relaxed": 3.8}, "range_in_decades": 1.0, "H's_rate_over_D's": 1.1}, "250 °C": {"prefactor_THz": 5.2, "log10_of_the_rate_per_second": {"r²SCAN": 6.6, "HSE06": 6.5, "DD-PBE0": 6.5, "HISS": 6.0, "HSE06, relaxed": 6.4}, "range_in_decades": 0.7, "H's_rate_over_D's": 1.2}, "400 °C": {"prefactor_THz": 5.2, "log10_of_the_rate_per_second": {"r²SCAN": 8.0, "HSE06": 7.9, "DD-PBE0": 7.9, "HISS": 7.5, "HSE06, relaxed": 7.8}, "range_in_decades": 0.5, "H's_rate_over_D's": 1.2}}}], "notes": ["It also shifts to and from a neighbouring place, over less than 0.2 eV and with too low a barrier back to count as a hop."]}], "note_on_the_runs": "A run of rough relaxations has up to four, with the time of all and the steps of the longest.", "run_times": ["rough r²SCAN relaxations of a search, in our DFT code, 18 runs (170 atoms): 104 to 712 s each on 8 vCPUs (AMD EPYC).", "rough r²SCAN bands, with their saddles and descents, in our DFT code, 52 runs (170 atoms): 156 to 4,662 s each on 8 vCPUs (AMD EPYC, Intel Xeon).", "r²SCAN saddle search and single point, in our DFT code, 4 runs (170 atoms): 187 to 1,157 s each on 8 vCPUs (AMD EPYC).", "single points in HSE06, DD-PBE0, HISS, with the search for lower states, in our DFT code, 6 runs (170 atoms): 37 to 44 s each on one H200.", "HSE06 saddle search and single point, in our DFT code, 3 runs (170 atoms): 28 to 32 s each on one H200.", "r²SCAN relaxation and single point, in our DFT code, 3 runs (170 atoms): 315 to 365 s each on 8 vCPUs (AMD EPYC).", "HSE06 relaxation and single point, in our DFT code, 3 runs (170 atoms): 22 to 23 s each on one H200.", "the whole cell's rough r²SCAN force constants, by finite differences, in our DFT code, 4 runs (170 atoms): 163 to 185 s each on one H200.", "the whole cell's rough r²SCAN force constants, by finite differences, in our DFT code (170 atoms): 197 s on one H100.", "single points in r²SCAN, HSE06, DD-PBE0, HISS, with the search for lower states, in our DFT code, 2 runs (170 atoms): 41 to 43 s each on one H100."]}